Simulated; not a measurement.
{"series": "Selective deposition: Ru(dmpd)₂ [bis(2,4-dimethylpentadienyl)ruthenium] on a layer of each inhibitor on methylated amorphous SiO₂ (a model of SiOCH), with 2.8 Si–CH₃ and 1.4 OH per nm²", "what_changes": "the inhibitor", "about": "These values are gathered from the members' own records, and the series may have further members that aren't given here. A pair of members is compared in the methods that have both. The methods disagree on it if two put it in opposite orders, each by more than any stated margin, and it's otherwise too close to tell if one is within that margin. Signs are counted likewise. A percentage is null where the mean size is within the margin. Agreement between methods doesn't show that they're right.", "quantities": [{"quantity": "the whole precursor's adsorption energy on the full layer, in eV", "methods_and_checks": ["Plane-wave PAW DFT on slabs in the DFT code. Learned potentials proposed the structures, r²SCAN+rVV10 converged them, and any other method is a single point on those. Energies have no zero-point terms. Each member has the fastest of its searched reactions, by transition-state theory at 250 °C and 10 Pa, so the sort can change along the series. A product can fall back until its by-product leaves, or until a further step uses it up, which is assumed to take a second. An H atom that splits off an arriving molecule on a metal is assumed not to return. The layer is one packing in a small periodic cell, on an ideal slab, and a missing molecule repeats in every cell. A real layer has a range of gaps, and boundaries and dirt, and can spread aside to make room. A co-reactant can also change it, as by hydrolysing a silane's remaining ligands. So these numbers don't say whether a real film grows. No barrier in a layer has been checked against a measurement. Forty cases on layers were searched again, from another seed and with twice the effort. In r²SCAN+rVV10, 76 bound states moved by 0.06 eV on average (5% of the binding), and three were lower by 0.2 to 0.9 eV. 126 reactions' tops moved by 0.15 eV (13% of their mean distance from the gas's level): 12 were lower by 0.2 to 1.3 eV, and 14 higher by 0.2 to 1.0. So the fastest rate at 250 °C moved over a hundredfold on 17 of 75 faces. Both searches share their potentials and their rules for sites, and can miss the same path. These are calculated steps on ideal slabs, and no forecast of whether or where a film grows, even where the methods agree. A rule that we built on such steps called 22 of 50 published cases of selective deposition rightly (44%), where always saying “no selectivity” gets 25."], "members": [{"member": "SiMe₃(NMe₂) [(dimethylamino)trimethylsilane]", "r²SCAN+rVV10": -0.66, "rev-vdW-DF2": -0.62, "optB88-vdW": -0.9, "HSE06-D3(BJ)": -0.75, "ωB97M-V": -0.75}]}, {"quantity": "the energy of the fastest reaction's top on the full layer, from the reactants, in eV", "methods_and_checks": ["Plane-wave PAW DFT on slabs in the DFT code. Learned potentials proposed the structures, r²SCAN+rVV10 converged them, and any other method is a single point on those. Energies have no zero-point terms. Each member has the fastest of its searched reactions, by transition-state theory at 250 °C and 10 Pa, so the sort can change along the series. A product can fall back until its by-product leaves, or until a further step uses it up, which is assumed to take a second. An H atom that splits off an arriving molecule on a metal is assumed not to return. The layer is one packing in a small periodic cell, on an ideal slab, and a missing molecule repeats in every cell. A real layer has a range of gaps, and boundaries and dirt, and can spread aside to make room. A co-reactant can also change it, as by hydrolysing a silane's remaining ligands. So these numbers don't say whether a real film grows. No barrier in a layer has been checked against a measurement. Forty cases on layers were searched again, from another seed and with twice the effort. In r²SCAN+rVV10, 76 bound states moved by 0.06 eV on average (5% of the binding), and three were lower by 0.2 to 0.9 eV. 126 reactions' tops moved by 0.15 eV (13% of their mean distance from the gas's level): 12 were lower by 0.2 to 1.3 eV, and 14 higher by 0.2 to 1.0. So the fastest rate at 250 °C moved over a hundredfold on 17 of 75 faces. Both searches share their potentials and their rules for sites, and can miss the same path. These are calculated steps on ideal slabs, and no forecast of whether or where a film grows, even where the methods agree. A rule that we built on such steps called 22 of 50 published cases of selective deposition rightly (44%), where always saying “no selectivity” gets 25."], "members": [{"member": "SiMe₃(NMe₂) [(dimethylamino)trimethylsilane]", "note": "O–H* + Ru(dmpd)₂ → O–Ru(dmpd)* + Hdmpd.", "r²SCAN+rVV10": 0.97, "rev-vdW-DF2": 1.07, "optB88-vdW": 0.58, "HSE06-D3(BJ)": 1.04, "ωB97M-V": 1.03}]}]}